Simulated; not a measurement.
{"series": "Reactions of ScBr3 in the gas: insertion at Sc–Br", "what_changes": "the other molecule", "about": "These values are gathered from the members' own records, and the series may have further members that aren't given here. A pair of members is compared in the methods that have both. The methods disagree on it if two put it in opposite orders, each by more than any stated margin, and it's otherwise too close to tell if one is within that margin. Signs are counted likewise. A percentage is null where the mean size is within the margin. Agreement between methods doesn't show that they're right.", "quantities": [{"quantity": "the reaction's enthalpy at 298 K, in kJ/mol", "methods_and_checks": ["Single points in def2-TZVPD in PySCF, on ωB97X-D3(BJ) structures (or in a few cases ωB97X-V's) that the learned potential OrbMol-v2 proposed, with harmonic thermal terms. Each is one reaction of free molecules in the gas, which was listed by rule, and the pair may react faster in another way. Against measurements on small molecules, ωB97M-V missed three of our five marks. Its reaction enthalpies are off by 7 kJ/mol on average (8%) in 27 cases with no transition metal, which passed, and by 20 (24%) in 14 with one, which missed. Its 16 rates of abstraction are off threefold on average, which passed. Its 12 other rates are off twentyfold, and their changes between like cases by 106%, which missed. The worst are its only two of transition metals: Ti(NMe2)4 with NH3 is ten million times too slow, for no known reason, and Fe(CO)4 with H2, which changes spin, 20,000 times too fast. Its 20 activation energies are off by 7 kJ/mol (42%), which missed. In that order CCSD(T), which lacks that Ti case, is off by 6%, 16%, elevenfold, eightfold and 21%. Four more cases have no calculated rate. Nearly all the rates are of silanes and germanes, and none is of Mo, W, Ru, Rh or Ir, nor of an exchange between centres, a silylation, an addition to an oxo or a transfer of O."], "members": [{"note": "Its own record has doubts.", "ωB97M-V": -141.6, "PW6B95-D3(BJ)": -148.8, "PBE0-D3(BJ)": -158.0, "r²SCAN-D4": -159.8}, {"note": "Its own record has doubts.", "ωB97M-V": -83.0, "PW6B95-D3(BJ)": -93.8, "PBE0-D3(BJ)": -104.7, "r²SCAN-D4": -102.5}, {"note": "Its own record has doubts. ", "ωB97M-V": -68.8, "PW6B95-D3(BJ)": -80.2, "PBE0-D3(BJ)": -90.7, "r²SCAN-D4": -93.6}, {"note": "Its own record has doubts.", "ωB97M-V": -165.4, "PW6B95-D3(BJ)": -178.4, "PBE0-D3(BJ)": -187.4, "r²SCAN-D4": -187.4}, {"note": "Its own record has doubts. ", "ωB97M-V": -128.3, "PW6B95-D3(BJ)": -139.9, "PBE0-D3(BJ)": -150.2, "r²SCAN-D4": -149.3}]}]}